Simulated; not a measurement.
{"series": "Thermal ALD on TiN(100) from TiCpCl3", "what_changes": "the co-reactant", "about": "These values are gathered from the members' own records, and the series may have further members that aren't given here. A pair of members is compared in the methods that have both. The methods disagree on it if two put it in opposite orders, each by more than any stated margin, and it's otherwise too close to tell if one is within that margin. Signs are counted likewise. A percentage is null where the mean size is within the margin. Agreement between methods doesn't show that they're right.", "quantities": [{"quantity": "the lowest temperature at which the film grows, limited or not, in K", "methods_and_checks": ["Our own mean-field simulations of thermal ALD on one face of the film, every 25 °C from 50 to 650 °C, with rate constants from plane-wave DFT: rev-vdW-DF2's structures and vibrations, and each functional's single points. Doses are 10 Pa of the precursor for 2 s and 100 Pa of each co-reactant for 10 s. optB88-vdW is close kin to rev-vdW-DF2, and RPBE has no dispersion, which can give a molecule a false barrier to landing. The model has only the film's own surface and buries free carbon only where a quantity says so, so it can miss the decomposition that ends a real window. It assumes that by-products never return, so that an uphill cycle can run, that a dose of Si or B limits itself, and that just one layer of a compound film can react in a cycle, and mixes freely. It also assumes that H and a co-reactant's own species don't crowd the precursor's, though in DFT's layers they do. Many windows rest on that, so a note gives rev-vdW-DF2's value with shared crowding where it differs. Each cycle has its own list of steps, whose choice can change a carbon-bearing precursor's growth hundreds of times, and decide whether there is any. A full layer can jam, since a step's products need their whole size in it, which can give a false lack of growth. Growth can be very sensitive to those sizes: making one residue 7% smaller cut one cycle's a hundredfold, and giving fragments that differ only in H their own sizes, in place of one, moved some onsets by over 200 K, in several functionals alike. Growth counts as the film's where it's near its composition, the precursor doesn't go on depositing with its residues, and no one foreign solid stays favoured, with over one atom a nm² of its foreign elements on the face, through all the doses (in unlimited growth, the precursor's) of the last cycle, or of most of the last ones where they swing. One usually is after some dose, so a real film may be impure. Growth doesn't count as self-limited where a longer dose of the precursor, or of a co-reactant with Al or Zn, was found to raise the deposit steeply, to several layers. All four functionals put every checked deposition from a halide, a carbonyl or RuO4 too far uphill, by about half of its enthalpy's mean size, so a lack of growth, or etching, may be false even where they agree. This model missed our pass mark against published processes (70% of each outcome right, and temperatures within 50 K, better than guessing their median and 75% in order). So did an earlier version, whose cases guided its changes. It ran at its own doses, on flat faces, and is fitted to no case, but wasn't built blind to any. Growth counted, self-limited or not, at any temperature that the paper tried, unless one foreign solid stayed favoured. The figures are rev-vdW-DF2's. Its new cases are too few for a pass. Of 6 processes that grew the metal, it grew it in 3, but all of those are just old cases with one more dose. In 6 that grew an oxide or a nitride, it grew no metal, but nothing else either. For 7 precursors, its temperatures of decomposition were a mean 219 K from the published ones (42% of the absolute temperature; +162 K with its sign), or 120 K (23%; +40 K) if their carbon can become graphite, against 85 K for guessing their median. Many of the published ones are only upper bounds, and one is disputed. On the old cases, which are no test of the changes, it grew the metal in 19 of the 24 that did (RPBE in 4, and rev-vdW-DF2 in 2 if every adsorbate crowds every other), and wrongly in 3 of the 11 that didn't. It was off by 78 K (16%; +58 K) in 18 lowest reported temperatures of growth, against 47 K for guessing, and by 267 K (50%; +255 K) in 8 of decomposition, or 126 K (24%; +37 K) with graphite, against 86 K. Temperatures outside 50 to 650 °C count as those ends, and without graphite 9 of the 15 precursors didn't decompose below 650 °C. Most of the processes that grew the metal burn the ligands of Ru, Rh or Ir, and none confirms the model's growth from a chloride, or of a silicide or an aluminide. The model also missed our pass mark on published processes for Co, Cu, Ni, Pt, W and four nitrides, with no silicide or aluminide among them. They were listed beforehand, but the model was then changed after runs on closely related cycles, and a few weren't calculated. In rev-vdW-DF2 it grew the metal in 13 of 15 that did (7 if every adsorbate crowds every other, and 4 in RPBE), though two of those were only a Cu precursor's own decomposition. The count stayed at 13 until more of nitrogen's steps were added, which made it 14, but that came after these results had been seen, so the gain is no test. It grew the metal in just 2 of 12 more that had been set aside as poorer tests. It grew a conducting nitride in 2 of 10 that did, and only from 450 °C. Of 28 that gave an oxide, another nitride or nothing, it wrongly grew the conductor in 11 (4 with that crowding), and nothing in 14. With O₂ or O₃ as the only co-reactant, all 12 processes of Co, Cu, Ni and W really gave oxides, but it gave the metal in 7. It was off by a mean 122 K (23% of the absolute temperature; +89 K with its sign) in 11 lowest reported temperatures of growth, most of all on the nitrides, against 79 K for guessing their median. In 11 temperatures of decomposition, many only bounds and none on Cu or Ni, it was off by 264 K (51%; +264 K), or 135 K (26%; +84 K) with graphite, against 66 K. Those figures count as 650 °C the 2 that didn't grow below that, and the 7 that didn't decompose (1 with graphite)."], "members": [{"member": "(CH3)2NNH2", "note": "None up to 923 K in RPBE. With shared crowding, 673 K. The cycles already deposit from 723 K in r²SCAN+rVV10 (solid C), and only the favouring of that solid keeps this from counting. How much of it would form wasn't calculated. At 425 °C rev-vdW-DF2 favours solid C after TiCpCl3, by 0.72 eV an atom. The model keeps such atoms on top, for another dose to remove, so a real film may be less pure, or that solid. On a nitride the model has only some of the states through which a real cycle may run, and the metal has to lose its halogens and organic ligands before it joins the film. That can decide the outcome, so a lack of growth may be false. The precursor's carbon has no sink in the model's main runs, so any that stays shuts the face, and limits the growth by assumption. A lack of deposition by the precursor alone, or a window's upper end, is therefore no sign that it's stable. In the other limit, if its carbon can also become graphite with no barrier, which may be too easy, the precursor alone still stops up to 650 °C in rev-vdW-DF2. Other residues, or fragments that don't reach bare C, can still shut the face, so that is no sign of stability either.", "rev-vdW-DF2": 698.0, "r²SCAN+rVV10": 823.0, "optB88-vdW": 673.0}, {"member": "(CH3)3CNH2", "note": "None up to 923 K in RPBE. With shared crowding, 798 K. The cycles already deposit from 748 K in rev-vdW-DF2 (solid C), 773 K in r²SCAN+rVV10 (solid C) and 723 K in optB88-vdW (solid C), and only the favouring of that solid keeps this from counting. How much of it would form wasn't calculated. On a nitride the model has only some of the states through which a real cycle may run, and the metal has to lose its halogens and organic ligands before it joins the film. That can decide the outcome, so a lack of growth may be false. The precursor's carbon has no sink in the model's main runs, so any that stays shuts the face, and limits the growth by assumption. A lack of deposition by the precursor alone, or a window's upper end, is therefore no sign that it's stable. In the other limit, if its carbon can also become graphite with no barrier, which may be too easy, the precursor alone still stops up to 650 °C in rev-vdW-DF2. Other residues, or fragments that don't reach bare C, can still shut the face, so that is no sign of stability either.", "rev-vdW-DF2": 773.0, "r²SCAN+rVV10": 798.0, "optB88-vdW": 748.0}, {"member": "H2 and then NH3", "note": "None up to 923 K in RPBE. With shared crowding, 798 K. The cycles already deposit from 698 K in optB88-vdW (solid C), and only the favouring of that solid keeps this from counting. How much of it would form wasn't calculated. At 425 °C rev-vdW-DF2 favours solid C after TiCpCl3, by 0.56 eV an atom; and C after H2, by 0.07 eV an atom. The model keeps such atoms on top, for another dose to remove, so a real film may be less pure, or that solid. On a nitride the model has only some of the states through which a real cycle may run, and the metal has to lose its halogens and organic ligands before it joins the film. That can decide the outcome, so a lack of growth may be false. The precursor's carbon has no sink in the model's main runs, so any that stays shuts the face, and limits the growth by assumption. A lack of deposition by the precursor alone, or a window's upper end, is therefore no sign that it's stable. In the other limit, if its carbon can also become graphite with no barrier, which may be too easy, the precursor alone still stops up to 650 °C in rev-vdW-DF2. Other residues, or fragments that don't reach bare C, can still shut the face, so that is no sign of stability either.", "rev-vdW-DF2": 698.0, "r²SCAN+rVV10": 748.0, "optB88-vdW": 748.0}, {"member": "N2H4", "note": "None up to 923 K in RPBE. At 425 °C rev-vdW-DF2 favours solid C after TiCpCl3, by 0.84 eV an atom. The model keeps such atoms on top, for another dose to remove, so a real film may be less pure, or that solid. On a nitride the model has only some of the states through which a real cycle may run, and the metal has to lose its halogens and organic ligands before it joins the film. That can decide the outcome, so a lack of growth may be false. The precursor's carbon has no sink in the model's main runs, so any that stays shuts the face, and limits the growth by assumption. A lack of deposition by the precursor alone, or a window's upper end, is therefore no sign that it's stable. In the other limit, if its carbon can also become graphite with no barrier, which may be too easy, the precursor alone still stops up to 650 °C in rev-vdW-DF2. Other residues, or fragments that don't reach bare C, can still shut the face, so that is no sign of stability either.", "rev-vdW-DF2": 698.0, "r²SCAN+rVV10": 773.0, "optB88-vdW": 723.0}, {"member": "NH3", "note": "None up to 923 K in RPBE. The cycles already deposit from 698 K in rev-vdW-DF2 (solid C), 748 K in r²SCAN+rVV10 (solid C) and 723 K in optB88-vdW (solid C), and only the favouring of that solid keeps this from counting. How much of it would form wasn't calculated. On a nitride the model has only some of the states through which a real cycle may run, and the metal has to lose its halogens and organic ligands before it joins the film. That can decide the outcome, so a lack of growth may be false. The precursor's carbon has no sink in the model's main runs, so any that stays shuts the face, and limits the growth by assumption. A lack of deposition by the precursor alone, or a window's upper end, is therefore no sign that it's stable. In the other limit, if its carbon can also become graphite with no barrier, which may be too easy, the precursor alone still stops up to 650 °C in rev-vdW-DF2. Other residues, or fragments that don't reach bare C, can still shut the face, so that is no sign of stability either.", "rev-vdW-DF2": 798.0, "r²SCAN+rVV10": 848.0, "optB88-vdW": 798.0}, {"member": "NH3 and then H2", "note": "None up to 923 K in RPBE. With shared crowding, 748 K. The cycles already deposit from 698 K in optB88-vdW (solid C), and only the favouring of that solid keeps this from counting. How much of it would form wasn't calculated. At 400 °C rev-vdW-DF2 favours solid C after TiCpCl3, by 0.39 eV an atom; and C after NH3, by 0.10 eV an atom. The model keeps such atoms on top, for another dose to remove, so a real film may be less pure, or that solid. On a nitride the model has only some of the states through which a real cycle may run, and the metal has to lose its halogens and organic ligands before it joins the film. That can decide the outcome, so a lack of growth may be false. The precursor's carbon has no sink in the model's main runs, so any that stays shuts the face, and limits the growth by assumption. A lack of deposition by the precursor alone, or a window's upper end, is therefore no sign that it's stable. In the other limit, if its carbon can also become graphite with no barrier, which may be too easy, the precursor alone still stops up to 650 °C in rev-vdW-DF2. Other residues, or fragments that don't reach bare C, can still shut the face, so that is no sign of stability either.", "rev-vdW-DF2": 673.0, "r²SCAN+rVV10": 723.0, "optB88-vdW": 748.0}], "agreement": {"margin": 25.0, "all methods": {"on_each_member's_sign": {"agree": 6, "disagree": 0}, "on_each_pair's_order": {"agree": 3, "disagree": 3, "too_close_to_tell": 9}}, "r²SCAN+rVV10 against rev-vdW-DF2": {"on_each_member's_sign": {"agree": 6, "disagree": 0}, "on_each_pair's_order": {"agree": 5, "disagree": 0, "too_close_to_tell": 10}, "mean_difference": 62.5, "mean_absolute_difference_as_percent_of_the_mean_size": 8.6, "mean_absolute_difference_in_changes_between_members_as_percent_of_their_mean_size": 67.6}, "optB88-vdW against rev-vdW-DF2": {"on_each_member's_sign": {"agree": 6, "disagree": 0}, "on_each_pair's_order": {"agree": 5, "disagree": 0, "too_close_to_tell": 10}, "mean_difference": 16.7, "mean_absolute_difference_as_percent_of_the_mean_size": 4.6, "mean_absolute_difference_in_changes_between_members_as_percent_of_their_mean_size": 88.2}}}, {"quantity": "the width of the film's window of self-limited growth up to 400 °C, in K (25 for each temperature in it)", "methods_and_checks": ["Our own mean-field simulations of thermal ALD on one face of the film, every 25 °C from 50 to 650 °C, with rate constants from plane-wave DFT: rev-vdW-DF2's structures and vibrations, and each functional's single points. Doses are 10 Pa of the precursor for 2 s and 100 Pa of each co-reactant for 10 s. optB88-vdW is close kin to rev-vdW-DF2, and RPBE has no dispersion, which can give a molecule a false barrier to landing. The model has only the film's own surface and buries free carbon only where a quantity says so, so it can miss the decomposition that ends a real window. It assumes that by-products never return, so that an uphill cycle can run, that a dose of Si or B limits itself, and that just one layer of a compound film can react in a cycle, and mixes freely. It also assumes that H and a co-reactant's own species don't crowd the precursor's, though in DFT's layers they do. Many windows rest on that, so a note gives rev-vdW-DF2's value with shared crowding where it differs. Each cycle has its own list of steps, whose choice can change a carbon-bearing precursor's growth hundreds of times, and decide whether there is any. A full layer can jam, since a step's products need their whole size in it, which can give a false lack of growth. Growth can be very sensitive to those sizes: making one residue 7% smaller cut one cycle's a hundredfold, and giving fragments that differ only in H their own sizes, in place of one, moved some onsets by over 200 K, in several functionals alike. Growth counts as the film's where it's near its composition, the precursor doesn't go on depositing with its residues, and no one foreign solid stays favoured, with over one atom a nm² of its foreign elements on the face, through all the doses (in unlimited growth, the precursor's) of the last cycle, or of most of the last ones where they swing. One usually is after some dose, so a real film may be impure. Growth doesn't count as self-limited where a longer dose of the precursor, or of a co-reactant with Al or Zn, was found to raise the deposit steeply, to several layers. All four functionals put every checked deposition from a halide, a carbonyl or RuO4 too far uphill, by about half of its enthalpy's mean size, so a lack of growth, or etching, may be false even where they agree. This model missed our pass mark against published processes (70% of each outcome right, and temperatures within 50 K, better than guessing their median and 75% in order). So did an earlier version, whose cases guided its changes. It ran at its own doses, on flat faces, and is fitted to no case, but wasn't built blind to any. Growth counted, self-limited or not, at any temperature that the paper tried, unless one foreign solid stayed favoured. The figures are rev-vdW-DF2's. Its new cases are too few for a pass. Of 6 processes that grew the metal, it grew it in 3, but all of those are just old cases with one more dose. In 6 that grew an oxide or a nitride, it grew no metal, but nothing else either. For 7 precursors, its temperatures of decomposition were a mean 219 K from the published ones (42% of the absolute temperature; +162 K with its sign), or 120 K (23%; +40 K) if their carbon can become graphite, against 85 K for guessing their median. Many of the published ones are only upper bounds, and one is disputed. On the old cases, which are no test of the changes, it grew the metal in 19 of the 24 that did (RPBE in 4, and rev-vdW-DF2 in 2 if every adsorbate crowds every other), and wrongly in 3 of the 11 that didn't. It was off by 78 K (16%; +58 K) in 18 lowest reported temperatures of growth, against 47 K for guessing, and by 267 K (50%; +255 K) in 8 of decomposition, or 126 K (24%; +37 K) with graphite, against 86 K. Temperatures outside 50 to 650 °C count as those ends, and without graphite 9 of the 15 precursors didn't decompose below 650 °C. Most of the processes that grew the metal burn the ligands of Ru, Rh or Ir, and none confirms the model's growth from a chloride, or of a silicide or an aluminide. The model also missed our pass mark on published processes for Co, Cu, Ni, Pt, W and four nitrides, with no silicide or aluminide among them. They were listed beforehand, but the model was then changed after runs on closely related cycles, and a few weren't calculated. In rev-vdW-DF2 it grew the metal in 13 of 15 that did (7 if every adsorbate crowds every other, and 4 in RPBE), though two of those were only a Cu precursor's own decomposition. The count stayed at 13 until more of nitrogen's steps were added, which made it 14, but that came after these results had been seen, so the gain is no test. It grew the metal in just 2 of 12 more that had been set aside as poorer tests. It grew a conducting nitride in 2 of 10 that did, and only from 450 °C. Of 28 that gave an oxide, another nitride or nothing, it wrongly grew the conductor in 11 (4 with that crowding), and nothing in 14. With O₂ or O₃ as the only co-reactant, all 12 processes of Co, Cu, Ni and W really gave oxides, but it gave the metal in 7. It was off by a mean 122 K (23% of the absolute temperature; +89 K with its sign) in 11 lowest reported temperatures of growth, most of all on the nitrides, against 79 K for guessing their median. In 11 temperatures of decomposition, many only bounds and none on Cu or Ni, it was off by 264 K (51%; +264 K), or 135 K (26%; +84 K) with graphite, against 66 K. Those figures count as 650 °C the 2 that didn't grow below that, and the 7 that didn't decompose (1 with graphite)."], "members": [{"member": "(CH3)2NNH2", "note": "With shared crowding, 25 K. On a nitride the model has only some of the states through which a real cycle may run, and the metal has to lose its halogens and organic ligands before it joins the film. That can decide the outcome, so a lack of growth may be false. The precursor's carbon has no sink in the model's main runs, so any that stays shuts the face, and limits the growth by assumption. A lack of deposition by the precursor alone, or a window's upper end, is therefore no sign that it's stable. In the other limit, if its carbon can also become graphite with no barrier, which may be too easy, the precursor alone still stops up to 650 °C in rev-vdW-DF2. Other residues, or fragments that don't reach bare C, can still shut the face, so that is no sign of stability either.", "rev-vdW-DF2": 0.0, "r²SCAN+rVV10": 0.0, "optB88-vdW": 25.0, "RPBE": 0.0}, {"member": "(CH3)3CNH2", "note": "On a nitride the model has only some of the states through which a real cycle may run, and the metal has to lose its halogens and organic ligands before it joins the film. That can decide the outcome, so a lack of growth may be false. The precursor's carbon has no sink in the model's main runs, so any that stays shuts the face, and limits the growth by assumption. A lack of deposition by the precursor alone, or a window's upper end, is therefore no sign that it's stable. In the other limit, if its carbon can also become graphite with no barrier, which may be too easy, the precursor alone still stops up to 650 °C in rev-vdW-DF2. Other residues, or fragments that don't reach bare C, can still shut the face, so that is no sign of stability either.", "rev-vdW-DF2": 0.0, "r²SCAN+rVV10": 0.0, "optB88-vdW": 0.0, "RPBE": 0.0}, {"member": "H2 and then NH3", "note": "On a nitride the model has only some of the states through which a real cycle may run, and the metal has to lose its halogens and organic ligands before it joins the film. That can decide the outcome, so a lack of growth may be false. The precursor's carbon has no sink in the model's main runs, so any that stays shuts the face, and limits the growth by assumption. A lack of deposition by the precursor alone, or a window's upper end, is therefore no sign that it's stable. In the other limit, if its carbon can also become graphite with no barrier, which may be too easy, the precursor alone still stops up to 650 °C in rev-vdW-DF2. Other residues, or fragments that don't reach bare C, can still shut the face, so that is no sign of stability either.", "rev-vdW-DF2": 0.0, "r²SCAN+rVV10": 0.0, "optB88-vdW": 0.0, "RPBE": 0.0}, {"member": "N2H4", "note": "On a nitride the model has only some of the states through which a real cycle may run, and the metal has to lose its halogens and organic ligands before it joins the film. That can decide the outcome, so a lack of growth may be false. The precursor's carbon has no sink in the model's main runs, so any that stays shuts the face, and limits the growth by assumption. A lack of deposition by the precursor alone, or a window's upper end, is therefore no sign that it's stable. In the other limit, if its carbon can also become graphite with no barrier, which may be too easy, the precursor alone still stops up to 650 °C in rev-vdW-DF2. Other residues, or fragments that don't reach bare C, can still shut the face, so that is no sign of stability either.", "rev-vdW-DF2": 0.0, "r²SCAN+rVV10": 0.0, "optB88-vdW": 0.0, "RPBE": 0.0}, {"member": "NH3", "note": "On a nitride the model has only some of the states through which a real cycle may run, and the metal has to lose its halogens and organic ligands before it joins the film. That can decide the outcome, so a lack of growth may be false. The precursor's carbon has no sink in the model's main runs, so any that stays shuts the face, and limits the growth by assumption. A lack of deposition by the precursor alone, or a window's upper end, is therefore no sign that it's stable. In the other limit, if its carbon can also become graphite with no barrier, which may be too easy, the precursor alone still stops up to 650 °C in rev-vdW-DF2. Other residues, or fragments that don't reach bare C, can still shut the face, so that is no sign of stability either.", "rev-vdW-DF2": 0.0, "r²SCAN+rVV10": 0.0, "optB88-vdW": 0.0, "RPBE": 0.0}, {"member": "NH3 and then H2", "note": "With shared crowding, 0 K. At 400 °C rev-vdW-DF2 favours solid C after TiCpCl3, by 0.39 eV an atom; and C after NH3, by 0.10 eV an atom. The model keeps such atoms on top, for another dose to remove, so a real film may be less pure, or that solid. On a nitride the model has only some of the states through which a real cycle may run, and the metal has to lose its halogens and organic ligands before it joins the film. That can decide the outcome, so a lack of growth may be false. The precursor's carbon has no sink in the model's main runs, so any that stays shuts the face, and limits the growth by assumption. A lack of deposition by the precursor alone, or a window's upper end, is therefore no sign that it's stable. In the other limit, if its carbon can also become graphite with no barrier, which may be too easy, the precursor alone still stops up to 650 °C in rev-vdW-DF2. Other residues, or fragments that don't reach bare C, can still shut the face, so that is no sign of stability either.", "rev-vdW-DF2": 25.0, "r²SCAN+rVV10": 0.0, "optB88-vdW": 0.0, "RPBE": 0.0}], "agreement": {"margin": 25.0, "all methods but RPBE": {"on_each_member's_sign": {"agree": 0, "disagree": 0, "too_close_to_tell": 6}, "on_each_pair's_order": {"agree": 0, "disagree": 0, "too_close_to_tell": 15}}, "all methods": {"on_each_member's_sign": {"agree": 0, "disagree": 0, "too_close_to_tell": 6}, "on_each_pair's_order": {"agree": 0, "disagree": 0, "too_close_to_tell": 15}}, "r²SCAN+rVV10 against rev-vdW-DF2": {"on_each_member's_sign": {"agree": 0, "disagree": 0, "too_close_to_tell": 6}, "on_each_pair's_order": {"agree": 0, "disagree": 0, "too_close_to_tell": 15}, "mean_difference": -4.17, "mean_absolute_difference_as_percent_of_the_mean_size": null, "mean_absolute_difference_in_changes_between_members_as_percent_of_their_mean_size": null}, "optB88-vdW against rev-vdW-DF2": {"on_each_member's_sign": {"agree": 0, "disagree": 0, "too_close_to_tell": 6}, "on_each_pair's_order": {"agree": 0, "disagree": 0, "too_close_to_tell": 15}, "mean_difference": 0.0, "mean_absolute_difference_as_percent_of_the_mean_size": null, "mean_absolute_difference_in_changes_between_members_as_percent_of_their_mean_size": null}, "RPBE against rev-vdW-DF2": {"on_each_member's_sign": {"agree": 0, "disagree": 0, "too_close_to_tell": 6}, "on_each_pair's_order": {"agree": 0, "disagree": 0, "too_close_to_tell": 15}, "mean_difference": -4.17, "mean_absolute_difference_as_percent_of_the_mean_size": null, "mean_absolute_difference_in_changes_between_members_as_percent_of_their_mean_size": null}}}]}